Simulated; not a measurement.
{"formula": "AcAgO2", "space_group": "P6_3/mmc", "property": "elastic stiffness", "method": {"name": "r²SCAN, from the stresses under strains of about 1% with the atoms relaxed, at 0 K", "program": "dft", "known_error": "In our tests of r²SCAN on semiconductors and insulators without moments, the bulk modulus was typically 6% from the measured one (167 crystals), and the shear modulus 4%, mostly too high (57)."}, "notes": ["The constants are the independent ones, in Voigt's notation, with x along a and y in the plane of a and b.", "The first three moduli are a polycrystal's, as Hill's means of Reuss's and Voigt's bounds, and they give the sound speeds and the Debye temperature. The hydrostatic bulk modulus is a single crystal's, in the limit of zero pressure. The minimum conductivity is Cahill's estimate of what vibrations alone would carry in the same solid fully disordered, at high temperature, and isn't the crystal's.", "An elastically stable crystal can still have unstable vibrations.", "The values leave out spin–orbit coupling.", "The remaining notes are on the crystal's structure and ground state.", "r²SCAN puts Cu's and Ag's filled d levels too high, so such a compound's gap is typically 0.8 to 1.5 eV too narrow, and can close.", "With spin–orbit coupling a gap in r²SCAN is usually too narrow, so it needn't be nearer the real one than the gap without."], "caution": "Some of these results are doubtful; see the notes after them.", "values": {"bulk_modulus_GPa": 90.4, "shear_modulus_GPa": 20.4, "young_modulus_GPa": 57.0, "poisson_ratio": 0.39, "elastically_stable": true, "elastic_constants_GPa": {"C11": 138, "C12": 60.0, "C13": 63.7, "C33": 166, "C44": 6.7}, "density_g_per_cm3": 7.18, "hydrostatic_bulk_modulus_GPa": 90.0, "bulk_modulus_bounds_GPa": [90.0, 90.8], "shear_modulus_bounds_GPa": [13.4, 27.5], "universal_anisotropy_index": 5.3, "bulk_over_shear_modulus": 4.42, "young_moduli_along_x_y_z_GPa": [103, 103, 125], "linear_compressibilities_along_x_y_z_per_TPa": [4.12, 4.12, 2.87], "longitudinal_sound_speed_km_per_s": 4.05, "transverse_sound_speed_km_per_s": 1.69, "mean_sound_speed_km_per_s": 1.91, "debye_temperature_K": 205, "minimum_lattice_thermal_conductivity_W_per_m_K": 0.54}, "structure": {"cell": {"a": 3.991, "c": 12.311}, "sites": [["Ag", "2c", "1/3", "2/3", 0.25], ["Ac", "2a", 0, 0, 0], ["O", "4f", "1/3", "2/3", 0.0848]], "relaxed_in": "r²SCAN", "starting_structure": "a guess, made by putting other elements into another crystal's structure, and relaxing or resizing it with learned potentials"}, "ground_state": {"method": "r²SCAN", "program": "dft", "energy_above_hull_meV_per_atom": 47, "magnetic_order": "none"}, "notes_on_the_results": {"notes": ["The crystal is so anisotropic that its polycrystal's shear modulus, and what follows from that, is only a rough guide."]}, "run_times": {"this_property": ["r²SCAN relaxation in a fixed cell for the elastic constants, 3 runs (8 atoms, 192 k-points): from 26 s (1 step) to 48 s (3 steps) on 4 vCPUs (Intel Xeon), summing to 1.8 min.", "r²SCAN relaxation in a fixed cell for the elastic constants, 2 runs (8 atoms, 192 k-points, 3 steps): 21 to 51 s each on 16 vCPUs (Intel Xeon).", "Together these used 26 vCPU-minutes."]}}